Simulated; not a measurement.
{"formula": "Hg2ReF6", "space_group": "Cmmm", "property": "Bader charges", "method": {"name": "r²SCAN+rVV10, with Bader's analysis of the density", "program": "our DFT code", "known_error": "In our tests on over 100 crystals, our DFT code's and VASP's mean charges of an element differed by 0.01 e in the median, and by about 0.3 e at most, in perchlorates, where our DFT code's match a calculation with all the electrons."}, "notes": ["A Bader charge is not an oxidation state: in a salt it's usually smaller, and in an alloy it also counts how the atoms share the space.", "Our own script averages the atoms' charges, and gives any maximum of the density on a bond between two like atoms of a non-metal or metalloid to those atoms.", "Electrons between the atoms, as in an electride, count as an atom's unless the density has a maximum there.", "The values leave out spin–orbit coupling.", "The remaining notes are on the crystal's structure and ground state.", "Without a U, r²SCAN+rVV10 can turn an insulating oxide or halide with moments into a metal.", "The magnetic orders were compared without spin–orbit coupling, which is strong on Re, and can change which is lowest.", "r²SCAN+rVV10 can give a metal moments that are too large, or that the real one lacks, and can choose the wrong order."], "caution": "The crystal's structure or ground state is in some doubt; see the notes after the results.", "values": {"mean_charges_e": {"Hg": 0.49, "Re": 2.9, "F": -0.65}, "mean_basin_volumes_Å3": {"Hg": 25.4, "Re": 10.0, "F": 14.0}}, "structure": {"cell": {"a": 5.326, "b": 9.367, "c": 5.797}, "sites": [["Hg", "4i", 0, 0.2211, 0], ["Re", "2c", 0.5, 0, 0.5], ["F", "4j", 0, 0.2987, 0.5], ["F", "8o", 0.2489, 0, 0.2681]], "relaxed_in": "r²SCAN+rVV10", "starting_structure": "a guess, made by putting other elements into another crystal's structure, and relaxing or resizing it with learned potentials"}, "ground_state": {"method": "r²SCAN+rVV10", "program": "our DFT code", "energy_above_hull_meV_per_atom": 8, "magnetic_order": "antiferromagnetic", "kind_of_order_is_decided_in_this_method": false}, "notes_on_the_results": {"notes": ["The remaining notes are on the crystal's structure and ground state.", "The crystal lies 8 meV per atom above another structure of this formula, one from our own calculations in space group C2/m.", "The magnetic order is undecided, since the lowest states are too close to rank with confidence.", "In its magnetic order, a distortion strains the crystal by up to 0.9% and shifts atoms by up to 0.01 Å, which is averaged out in the structure that is given."]}, "run_times": {"this_property": ["Our DFT code, r²SCAN+rVV10 single point with Bader charges (18 atoms, 378 k-points, spin-polarised): 88 s on 16 vCPUs (Intel Xeon)."]}}